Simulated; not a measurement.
{"formula": "Sc3Pt2Si3", "space_group": "Cmcm", "property": "plasma frequency and Fermi velocity", "method": {"name": "r²SCAN", "program": "The DFT code and BoltzTraP2 26.3.1", "known_error": "In our tests on 28 metals, its plasma frequencies missed the measured ones by 13% in the median and were mostly too high, most of all in the magnets Fe and FeSn, at 1.7 and 2.6 times the measured."}, "notes": ["BoltzTraP2 interpolated the bands from 380 irreducible k-points. The sums over the Fermi surface are at 300 K, without spin–orbit coupling. The plasma frequency is Drude's, unscreened. All electrons are taken to have one mean free path λ, which isn't calculated. Correlations that make electrons heavier are left out."], "structure": {"cell": {"a": 4.115, "b": 9.888, "c": 13.443}, "sites": [["Sc", "4c", 0, 0.1404, 0.25], ["Sc", "8f", 0, 0.4167, 0.1132], ["Pt", "8f", 0, 0.2971, 0.6017], ["Si", "4c", 0, 0.8489, 0.25], ["Si", "8f", 0, 0.1117, 0.0358]], "relaxed_in": "r²SCAN", "starting_structure": "a guess, made by putting other elements into another crystal's structure, and relaxing or resizing it with learned potentials"}, "values": {"plasma_frequency_eV": 2.75, "rms_fermi_velocity_1e5_m_per_s": 4.09, "resistivity_times_mean_free_path_1e-16_ohm_m2": 28.3, "lowest_plasma_frequency_eV": 2.05, "highest_plasma_frequency_eV": 3.24, "resistivity_times_mean_free_path_along_best_axis_1e-16_ohm_m2": 23.3, "resistivity_times_mean_free_path_along_worst_axis_1e-16_ohm_m2": 44.7}, "ground_state": {"method": "r²SCAN", "program": "dft", "energy_above_hull_meV_per_atom": 13, "magnetic_order": "none"}, "notes_on_the_results": {"notes": ["The plasma frequency is 3.24 eV along a, 2.85 along b and 2.05 along c, with a root mean square of 2.75. On their own k-mesh, these sums have 0.30 states per eV and atom at the Fermi level.", "The resistivity times λ is 23.3 × 10⁻¹⁶ Ω m² along a, 24.7 along b and 44.7 along c, with a harmonic mean of 28.3."]}, "run_times": {"this_property": ["r²SCAN single point with band energies, 5 runs (16 atoms, 160 k-points): from 11 s (bands at 60 k-points) to 40 s (bands at 320 k-points) on 16 vCPUs (AMD EPYC), summing to 2.2 min.", "BoltzTraP2, band interpolation and Boltzmann transport, 3 runs (16 atoms, 9 bands): from 3 s (60 irreducible k-points) to 4 s (380 irreducible k-points) on 4 vCPUs (AMD EPYC), summing to 10 s.", "Together these used 35 vCPU-minutes."]}}